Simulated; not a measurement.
{"film": "amorphous In–Ga–Zn oxide (In:Ga:Zn = 1:4:1)", "defect": "one H in an oxygen vacancy", "series": "Single H atoms in oxygen vacancies in amorphous In–Ga–Zn oxide (In:Ga:Zn = 1:4:1), from site to site", "method": "Plane-wave PAW DFT in our DFT code, at the one k-point (¼, ¼, ¼) and at the film's own fixed lattice. r²SCAN found the structures, with the middle of a smooth cutoff at 330 eV in the searches and then at 540 eV. HSE06, DD-PBE0 and HISS are single points at those structures, at 510 eV. DD-PBE0 has 1/ε∞ = 0.294 of exact exchange, by the film's calculated ε∞, and HISS is a double range-separated hybrid. An even number of electrons was relaxed without spin, and then tested for a lower magnetic state in r²SCAN, but in the hybrids only at saddles with a narrow gap. \"HSE06, relaxed\" is no single point, but has each structure converged again in HSE06. At each charge DFT relaxed starting structures about the site, and for a full shell that stayed there a learned potential proposed more. The lowest form at the site was taken, which needn't be the lowest in the cell. Where hops were searched, it then settled, step by step, into any lower minimum that it reaches with its electrons kept, either over less than 0.2 eV or, if that minimum is no hop away, by a way no higher than its lowest hop. Values are for the settled form unless they say otherwise. Only forms with the H on metal were searched, and a hydroxyl beside trapped electrons may lie lower. Further electrons count as the defect's if a metal within 4.2 Å of the H has a good share of them, so their trap may be a new bond beside it. Some starts at −1 moved metals or an O by 1 to 3 Å to make room for one, and how fast such a form arises is unknown. The learned potential followed up only the first round of those starts, and only where that gave a new or lower form. A hop moves an O or H by over 1.5 Å to another site, or changes what an H is bonded to. It keeps any trapped electrons at every minimum and saddle on its way, and in r²SCAN has a barrier back of at least 0.15 eV. Its barrier is r²SCAN's highest saddle over the start, with no zero-point energy or correction for images. Where it has several, those within 0.1 eV of that one were tested too, and some lower ones, as where its prefactor is large. Its rate adds the waiting time over any of them that lengthens the wait by a quarter or more in some method. An untested one may still be the slowest. A rate is along that one way, and counts no time in any minimum but the start. A hop's end may fall further. A single hop may be undone, so these aren't the activation energies of diffusion. Climbing-image nudged elastic bands (NEBs) ran towards the likeliest neighbouring minima. A saddle was sought at each hump, and any that converged was relaxed down both sides, until saddles, or NEBs with no hump, joined the two ends, or a few rounds had run. The lowest hops found are given, with each sort of end in turn. Rates are from harmonic transition-state theory with quantum modes and no thermal expansion, times Skodje and Truhlar's tunnelling factor for a parabolic barrier. A prefactor is one saddle's rate divided by exp(−barrier/kT), so it includes the zero-point energy, which the barrier leaves out. Every method's rate has r²SCAN's prefactor, in which any other mode within 15 cm⁻¹ of zero counts as 15. The modes are the whole cell's, at the lower cutoff. Structures and charges are r²SCAN's. In, Ga and Zn count as bonded to O within 2.65, 2.35 and 2.5 Å, and to H within 2.45, 2.2 and 2.25. A bond to O is broken or made if it passes that by 0.15 Å on both sides. Coordinates are in Å from the O, the vacant site, the H or the middle of two H.", "film's_making": "The film is modelled by 8 cubic, periodic and stoichiometric cells of 174 atoms, with no surface and no hydrogen of their own. A learned potential cooled each from a melt, at 10 K/ps from 1,900 to 700 K, at no pressure. r²SCAN relaxed the cells to zero pressure, though a cube keeps a shear stress of about 1 GPa, and aged them: it put a vacancy (neutral, and +2) or a proton at each O, or a hydride beside each metal atom, relaxed, undid that and relaxed again, and kept any form that was over 0.04 eV lower with no O–O or metal–metal bond. A wider search can still find lower ones. A sputtered or ALD film isn't made so, and its structure may differ.", "known_errors": "At 34 sites r²SCAN's search was repeated with twice the effort and another seed. Of their 50 lowest barriers, 37 stayed within 0.05 eV. The rest moved by a median of 24%, and three several-fold, mostly as the defect began in another form. At the full cutoff and with opposite finite differences, 12 hops' r²SCAN prefactors moved by 0.08 of a decade (root mean square; 20%), but the harmonic approximation itself wasn't tested. Converged again in cells eight times as large, in r²SCAN at the lower cutoff, 61 barriers moved by 0.10 eV (root mean square; 12% of their mean), and most where the defect rearranges the film widely. Nine more had saddles whose filled level lay over r²SCAN's conduction edge or within 0.3 eV of it, and at least four of those ionised. Even with their electrons kept at the defect, the nine fell by 25% on average (17% in HSE06 at those structures), and two by over 75%. At the same structures, 31 r²SCAN barriers differed in VASP by 0.05 eV (root mean square; 6%). Against the RPA at the same structures, 36 barriers of defects with H were on average 12% lower in r²SCAN, and 7 to 8% in HSE06 and DD-PBE0, while HISS's scattered by 12%. For 24 of bare vacancies, the root mean square difference was 5% in HSE06 and DD-PBE0, 10% in r²SCAN and 14% in HISS.", "lab_check": "We found no measured barrier or rate that is known to be this defect's, so these values are unchecked. Models of films' anneals and transistors' drift that were built on like calculations have missed their tests against measurements.", "cell": {"atoms": "In12 Ga48 Zn12 O102", "side_Å": 12.8, "film's_density_g/cm³": 5.53}, "site": "cell 8, site 169 (InGa2Zn), an O that was chosen at random, apart from its cell's others", "charges": [{"charge": "+1", "start": {"vacant_O_site_in_the_perfect_film": {"its_metals_(and_how_many_O_each_has)": "Ga at 1.88 Å (5 O), Ga at 1.93 Å (4 O), Zn at 2.11 Å (4 O), In at 2.27 Å (6 O)", "Bader_charge_e": -1.32, "electron's_potential_energy_over_the_mean_at_O_eV": -0.32}, "hydrogen_is": "H on metal", "hydrogen": [{"nearest_O_Å": 2.762, "its_metals": "Ga at 1.58 Å (3 O), In at 2.41 Å (5 O)", "Bader_charge_e": -0.42}]}, "search": "54 relaxations at neighbouring places, 37 NEBs and 49 saddles", "hops": [{"hop": "from H on metal to a hydroxyl", "saddles_on_the_way": 2, "H_moves_Å": [1.84], "film's_change": {"furthest_move": "Zn by 0.88 Å", "move_over_0.5_Å": "1 Zn and 2 Ga", "bonds_broken": "2 Ga–O and 2 Zn–O", "bonds_made": "1 Ga–O and 1 Zn–O"}, "saddle": {"its_unstable_mode_moves_most": "H", "hydrogen": [{"nearest_O_Å": 1.311, "next_O_Å": 2.42, "between_those_O_Å": 2.63, "nearest_O's_metals": "Ga at 1.93 Å (4 O), Ga at 1.98 Å (5 O), Zn at 2.06 Å (4 O)", "its_metals": "Ga at 1.93 Å (3 O)", "Bader_charge_e": 0.21}], "atoms_within_3.5_Å_of_the_moving_H_xyz": "H 0.00 0.00 0.00; O 1.25 0.36 -0.13; Ga -1.76 -0.71 -0.34; Zn 1.71 -1.56 0.45; O -0.46 2.28 -0.64; Ga 1.16 1.59 -1.67; Ga 2.13 1.36 1.26; O 0.81 -2.60 -0.80; Ga -0.64 2.49 1.25; O 0.65 1.69 2.30; O 1.52 -1.27 2.32; Ga -1.73 1.72 -1.96; O -0.13 1.04 -2.96; O -2.36 -0.07 -2.09; O -2.26 -2.49 -0.59", "imaginary_wavenumber_cm⁻¹": 1331}, "end": {"hydrogen_is": "a hydroxyl", "hydrogen": [{"nearest_O_Å": 0.98, "next_O_Å": 2.5, "between_those_O_Å": 2.7, "nearest_O's_metals": "Ga at 1.92 Å (4 O), Ga at 1.99 Å (5 O)", "Bader_charge_e": 0.56}], "trapped_electrons": {"of_the_highest_filled_level": "Ga with 2 O has 36% (and gains 1.06 e)"}}, "end_over_the_start_eV": {"r²SCAN": 0.86, "HSE06": 0.83, "DD-PBE0": 0.86, "HISS": 0.98, "HSE06, relaxed": 0.82}, "barrier_eV": {"r²SCAN": 1.35, "HSE06": 1.41, "DD-PBE0": 1.47, "HISS": 1.65, "HSE06, relaxed": 1.4}, "barrier's_range_across_methods": {"eV": 0.29, "percent_of_their_mean": 20}, "zero-point_change_eV": -0.08, "rates": {"100 °C": {"prefactor_THz": 600.0, "log10_of_the_rate_per_second": {"r²SCAN": -3.5, "HSE06": -4.3, "DD-PBE0": -5.1, "HISS": -7.4, "HSE06, relaxed": -4.2}, "range_in_decades": 4.0, "H's_rate_over_D's": 4.3}, "250 °C": {"prefactor_THz": 170.0, "log10_of_the_rate_per_second": {"r²SCAN": 1.2, "HSE06": 0.6, "DD-PBE0": 0.0, "HISS": -1.6, "HSE06, relaxed": 0.7}, "range_in_decades": 2.8, "H's_rate_over_D's": 2.3}, "400 °C": {"prefactor_THz": 100.0, "log10_of_the_rate_per_second": {"r²SCAN": 3.9, "HSE06": 3.4, "DD-PBE0": 3.0, "HISS": 1.7, "HSE06, relaxed": 3.5}, "range_in_decades": 2.2, "H's_rate_over_D's": 1.9}}}, {"hop": "from H on metal to a hydroxyl", "saddles_on_the_way": 2, "H_moves_Å": [3.11], "film's_change": {"furthest_move": "Ga by 1.21 Å", "move_over_0.5_Å": "3 Ga and 1 O", "bonds_broken": "2 Ga–O", "bonds_made": "3 Ga–O"}, "saddle": {"its_unstable_mode_moves_most": "H", "hydrogen": [{"nearest_O_Å": 1.347, "next_O_Å": 2.53, "between_those_O_Å": 3.11, "nearest_O's_metals": "Ga at 1.90 Å (4 O), Zn at 1.93 Å (4 O), In at 2.35 Å (6 O)", "its_metals": "Ga at 1.74 Å (3 O), Zn at 2.23 Å (4 O)", "Bader_charge_e": 0.13}], "atoms_within_3.5_Å_of_the_moving_H_xyz": "H 0.00 0.00 0.00; O 0.90 -0.97 -0.27; Ga -1.65 0.53 0.11; Zn 2.01 0.03 0.96; O -2.19 -1.27 -0.06; In -0.65 -2.63 0.34; O 2.00 1.87 0.34; Ga 1.52 -1.21 -2.05; O -2.15 1.26 -1.61; O -0.49 -1.82 2.31; O 0.15 -0.52 -3.10; O 1.79 0.08 2.84; O 0.12 2.35 -2.44; Ga 1.46 2.86 -1.16; O -0.18 3.48 -0.09", "imaginary_wavenumber_cm⁻¹": 1157}, "end": {"hydrogen_is": "a hydroxyl", "hydrogen": [{"nearest_O_Å": 0.986, "next_O_Å": 1.82, "between_those_O_Å": 2.78, "nearest_O's_metals": "Zn at 1.94 Å (4 O), Ga at 2.16 Å (3 O), In at 2.38 Å (6 O)", "Bader_charge_e": 0.61}], "trapped_electrons": {"of_the_highest_filled_level": "Ga with 3 O has 34% (and gains 0.89 e), In with 5 O has 11% (and gains 0.28 e)", "closest_of_those_metals": "Ga–In at 2.66 Å, against 2.90 in the perfect film"}}, "end_over_the_start_eV": {"r²SCAN": 0.26, "HSE06": 0.19, "DD-PBE0": 0.21, "HISS": 0.32, "HSE06, relaxed": 0.18}, "barrier_eV": {"r²SCAN": 1.4, "HSE06": 1.46, "DD-PBE0": 1.51, "HISS": 1.64, "HSE06, relaxed": 1.45}, "barrier's_range_across_methods": {"eV": 0.25, "percent_of_their_mean": 16}, "zero-point_change_eV": -0.05, "rates": {"100 °C": {"prefactor_THz": 78.0, "log10_of_the_rate_per_second": {"r²SCAN": -5.0, "HSE06": -5.8, "DD-PBE0": -6.4, "HISS": -8.3, "HSE06, relaxed": -5.8}, "range_in_decades": 3.3, "H's_rate_over_D's": 3.2}, "250 °C": {"prefactor_THz": 32.0, "log10_of_the_rate_per_second": {"r²SCAN": 0.0, "HSE06": -0.5, "DD-PBE0": -1.0, "HISS": -2.3, "HSE06, relaxed": -0.5}, "range_in_decades": 2.4, "H's_rate_over_D's": 2.1}, "400 °C": {"prefactor_THz": 23.0, "log10_of_the_rate_per_second": {"r²SCAN": 2.9, "HSE06": 2.5, "DD-PBE0": 2.1, "HISS": 1.0, "HSE06, relaxed": 2.5}, "range_in_decades": 1.8, "H's_rate_over_D's": 1.8}}}, {"hop": "H moves among the metals", "saddles_on_the_way": 2, "H_moves_Å": [3.13], "film's_change": {"furthest_move": "Ga by 1.53 Å", "move_over_0.5_Å": "6 Ga, 6 O and 1 Zn", "bonds_broken": "2 In–O and 6 Ga–O", "bonds_made": "1 In–O and 6 Ga–O"}, "saddle": {"its_unstable_mode_moves_most": "H", "hydrogen": [{"nearest_O_Å": 2.433, "its_metals": "Ga at 1.69 Å (5 O)", "Bader_charge_e": -0.48}], "atoms_within_3.5_Å_of_the_moving_H_xyz": "H 0.00 0.00 0.00; Ga 0.93 1.38 -0.31; O 1.92 0.81 1.25; O -0.31 1.56 -1.93; Zn 1.50 -1.00 1.74; O -0.56 2.41 0.72; O 0.82 -2.37 0.66; O -2.47 0.29 -1.03; O -0.09 -1.62 -2.26; Ga -2.66 -0.60 0.58; Ga 1.25 -2.32 -1.13; Ga -1.80 2.11 -0.71; O 2.62 0.83 -1.16; Ga -0.52 0.06 -2.99; O -2.27 -2.36 0.53", "imaginary_wavenumber_cm⁻¹": 107}, "end": {"hydrogen_is": "H on metal", "hydrogen": [{"nearest_O_Å": 2.383, "its_metals": "Ga at 1.76 Å (5 O), Ga at 1.82 Å (4 O)", "Bader_charge_e": -0.5}]}, "end_over_the_start_eV": {"r²SCAN": 2.71, "HSE06": 2.72, "DD-PBE0": 2.76, "HISS": 2.96, "HSE06, relaxed": 2.7}, "barrier_eV": {"r²SCAN": 2.94, "HSE06": 2.93, "DD-PBE0": 2.96, "HISS": 3.1, "HSE06, relaxed": 2.92}, "barrier's_range_across_methods": {"eV": 0.18, "percent_of_their_mean": 6}, "zero-point_change_eV": -0.03, "rates": {"100 °C": {"prefactor_THz": 79.0, "log10_of_the_rate_per_second": {"r²SCAN": -25.8, "HSE06": -25.7, "DD-PBE0": -26.0, "HISS": -28.0, "HSE06, relaxed": -25.6}, "range_in_decades": 2.4, "H's_rate_over_D's": 1.2}, "250 °C": {"prefactor_THz": 71.0, "log10_of_the_rate_per_second": {"r²SCAN": -14.5, "HSE06": -14.4, "DD-PBE0": -14.6, "HISS": -16.0, "HSE06, relaxed": -14.3}, "range_in_decades": 1.7, "H's_rate_over_D's": 1.2}, "400 °C": {"prefactor_THz": 66.0, "log10_of_the_rate_per_second": {"r²SCAN": -8.2, "HSE06": -8.1, "DD-PBE0": -8.3, "HISS": -9.4, "HSE06, relaxed": -8.1}, "range_in_decades": 1.4, "H's_rate_over_D's": 1.1}}}]}], "note_on_the_runs": "A run of rough relaxations has up to four, with the time of all and the steps of the longest.", "run_times": ["rough r²SCAN relaxations of a search, in our DFT code, 9 runs (174 atoms): 231 to 470 s each on 8 vCPUs (AMD EPYC).", "rough r²SCAN bands, with their saddles and descents, in our DFT code, 36 runs (174 atoms): 115 to 3,506 s each on 8 vCPUs (AMD EPYC, Intel Xeon).", "rough r²SCAN relaxations of a search, in our DFT code, 9 runs (174 atoms): 452 to 902 s each on 4 vCPUs (AMD EPYC, Intel Xeon).", "rough r²SCAN bands, with their saddles and descents, in our DFT code (174 atoms): 836 s on 4 vCPUs (AMD EPYC).", "r²SCAN saddle search and single point, in our DFT code, 3 runs (174 atoms): 291 to 968 s each on 8 vCPUs (Intel Xeon).", "single points in HSE06, DD-PBE0, HISS, with the search for lower states, in our DFT code, 6 runs (174 atoms): 43 to 53 s each on one H100.", "HSE06 saddle search and single point, in our DFT code, 3 runs (174 atoms): 29 to 37 s each on one H100.", "r²SCAN relaxation and single point, in our DFT code, 3 runs (174 atoms): 186 to 291 s each on 8 vCPUs (AMD EPYC, Intel Xeon).", "HSE06 relaxation and single point, in our DFT code, 3 runs (174 atoms): 25 to 28 s each on one H100.", "the whole cell's rough r²SCAN force constants, by finite differences, in our DFT code, 4 runs (174 atoms): 200 to 240 s each on one H100."]}